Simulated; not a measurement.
{"formula": "Y2ZrSe5", "space_group": "Pnma", "property": "Bader charges", "method": {"name": "r²SCAN, with Bader's analysis of the density", "program": "our DFT code", "known_error": "In our tests on over 100 crystals, our DFT code's and VASP's mean charges of an element differed by 0.01 e in the median, and by about 0.3 e at most, in perchlorates, where our DFT code's match a calculation with all the electrons."}, "notes": ["Sites are numbered by element in the order of the structure's list, and are given only where an element's atoms differ by 0.05 e or more.", "A Bader charge is not an oxidation state: in a salt it's usually smaller, and in an alloy it also counts how the atoms share the space.", "Our own script averages the atoms' charges, and gives any maximum of the density on a bond between two like atoms of a non-metal or metalloid to those atoms.", "The remaining notes are on the crystal's structure and ground state.", "The gap in r²SCAN is typically 20 to 30% too narrow, by our tests."], "structure": {"cell": {"a": 12.2, "b": 8.078, "c": 7.62}, "sites": [["Y", "8d", 0.1802, 0.0042, 0.0191], ["Zr", "4c", 0.4952, 0.25, 0.0792], ["Se", "4c", 0.2081, 0.25, 0.3076], ["Se", "4c", 0.3206, 0.25, 0.8284], ["Se", "4c", 0.4972, 0.25, 0.4495], ["Se", "8d", 0.096, 0.0372, 0.6597]], "relaxed_in": "r²SCAN", "starting_structure": "a guess, made by putting other elements into another crystal's structure, and relaxing or resizing it with learned potentials"}, "values": {"mean_charges_e": {"Y": 1.97, "Zr": 2.03, "Se": -1.19}, "charges_of_unlike_sites_e": {"Se1": -1.25, "Se2": -1.25, "Se3": -1.22, "Se4": -1.12}, "mean_basin_volumes_Å3": {"Y": 15.3, "Zr": 13.4, "Se": 28.8}}, "ground_state": {"method": "r²SCAN", "program": "our DFT code", "energy_above_hull_meV_per_atom": 42, "magnetic_order": "none"}, "run_times": {"this_property": ["Our DFT code, r²SCAN single point with Bader charges (32 atoms, 75 k-points): 17 s on 16 vCPUs (AMD EPYC)."]}}